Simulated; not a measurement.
{"property": "nucleation of a metal on a surface: a small cluster, flat against heaped", "metal": "Cu", "atoms": 5, "substrate": "TiN(111), with a full layer of NH in the places of the next N", "series": ["Cu clusters on TiN(111), with a full layer of NH in the places of the next N, by the number of atoms", "Clusters of 5 atoms on TiN(111), with a full layer of NH in the places of the next N, by the metal", "Clusters of 5 Cu atoms, by the substrate"], "slab": "The slab was cut from the bulk crystal, with 7 atomic layers, of which 4 are Ti. The lowest 3 are held at the bulk's places. A held layer of O covers its back. Its cell has 120 atoms. The full, ordered layer is an idealised ending.", "method": "Plane-wave PAW DFT, with a dipole correction, a 3×3 k-mesh and 0.15 eV of Gaussian smearing, from which the energies are extrapolated to none. r²SCAN+rVV10 (cutoff 570 eV) chose the structures. RPBE (510 eV) and PBEsol (510 eV) relaxed those again wherever they give a value, with no wider search. All are on r²SCAN+rVV10's lattice. In the DFT code each final energy had a search for lower electronic states with collinear spins, which doesn't try every magnetic order. There is no spin–orbit, zero-point or thermal term, and no vibrations were calculated. The free atom is in each method's lowest state, which needn't be the real atom's.", "search": "The learned potentials PET-MAD-S v1.6.0 and PET-OMat-S v1.0.0 (with D3) and a third one relaxed 550 random, grown and altered starts, some of them as deep as the lone adatom, and any that split or came within 4.3 Å of its periodic image was dropped. r²SCAN+rVV10 at 450 eV on a 2×2 k-mesh shifted off Γ began to relax 38 of their low structures, and went on with 11, of which 5 had the full settings. A potential also chose some of the relaxations' steps, but every structure here ends on DFT's own forces (at most 0.06 eV/Å, or 0.08 in the other relaxed methods).", "definitions": "A cluster is heaped if an atom sits on top of others, or stands over 1.2 Å above one and clearly further from the slab, so an upright one counts. Any other is called flat, and can be tilted, puckered or even three-dimensional. Either may be a saddle. One under which a bond of the slab has parted counts apart, as reacted. Reactions, alloying and defects weren't searched for. But for their difference, the energies are of the lower of flat and heaped, and a positive binding is a gain.", "known_errors": "This method missed our own marks against measurements. In r²SCAN+rVV10, dimers' binding on metals had a median error of 47% (0.09 eV; always guessing the measured median gives 34%), too strong in 6 of 14, with the right sign in 10 of 11 changes over 0.1 eV. Lone atoms' binding, nearly all on metals, had a median error of 26% (0.53 eV; always guessing the measured median gives 15%), too strong in 21 of 26, with the right sign in 48 of 62 changes over 0.1 eV. Whether the flat cluster of six is the lower gave the observed wetting in 50 of 59 pairs, and wrongly said 'wets' in 9 and 'does not wet' in 0, while guessing that metals alone are wetted gets 50. No nitride, silica or passivated face was among these. A search of twice the effort from another seed, on 25 random pairs of this sort, ended over 0.1 eV lower for 8 of 129 structures and as much higher for 1 (by at most 1.2 eV, or 11% of that one's binding against free atoms). It found 6 forms that the first hadn't, and missed 3. With a denser mesh (and a metal one layer thicker) or a wider sheet, the binding per atom of 12 clusters of four against free atoms moved by at most 0.09 eV (2%). Heaped less flat moved by at most 0.11 eV (10% of its mean size), but for one case whose new search missed the lowest heap, by 2.0 eV.", "doubts": ["Some of these results are doubtful; see the notes after them."], "energies_eV": {"heaped less flat, for the whole cluster (positive if flat is lower)": {"r²SCAN+rVV10": -1.62, "RPBE": -0.64, "PBEsol": -1.84}, "binding per atom, against lone adatoms": {"r²SCAN+rVV10": 0.43, "RPBE": 0.7, "PBEsol": 0.18}, "binding of the last atom, against a lone adatom": {"r²SCAN+rVV10": 0.81, "RPBE": 1.67, "PBEsol": 0.35}, "energy per atom over the bulk metal": {"r²SCAN+rVV10": 1.63, "RPBE": 1.32, "PBEsol": 1.53}, "binding per atom, against free atoms": {"r²SCAN+rVV10": 2.51, "RPBE": 1.72, "PBEsol": 2.54}, "binding against two clusters, of 3 and 2 atoms": {"r²SCAN+rVV10": 1.0, "PBEsol": 0.44}}, "agreement_on_the_sign": {"heaped less flat, for the whole cluster (positive if flat is lower)": "all 3 methods agree", "binding per atom, against lone adatoms": "all 3 methods agree"}, "reacted_over_the_lowest_intact_in_r²SCAN+rVV10_eV": -1.42, "structures_in_r²SCAN+rVV10": {"surface_cell_ang": [[10.35, 0.0], [-5.17, 8.96]], "flat": {"shape": "planar", "raised_atoms": 0, "distances_between_neighbours_ang": [2.28, 2.28, 2.32, 2.36, 2.36, 2.36, 2.36], "each_atom's_nearest_in_the_slab_ang": ["H 2.38, H 2.39", "H 2.35, H 2.59, H 2.67", "H 2.36, H 2.58, H 2.67", "H 2.37, H 2.69, H 2.69", "H 2.37, H 2.40"], "heights_over_the_clean_slab's_highest_atom_but_H_ang": [2.92, 2.92, 2.92, 2.94, 2.92], "largest_move_of_a_slab_atom_but_H_ang": 0.04, "bader_charge_e": -0.27, "atoms'_Hirshfeld_moments_muB": [0.0, 0.0, 0.0, 0.0, 0.0], "moment_of_the_cell_muB": 0.0, "work_function_eV": 4.3, "binding_within_the_cluster_lifted_off_and_frozen_eV": 9.3, "binding_of_that_frozen_cluster_to_the_slab_eV": 1.62, "distance_to_its_periodic_image_ang": 6.3, "atoms_from_its_middle_ang": ["Cu 1.56 -1.87 0.00", "Cu 1.63 0.49 0.00", "Cu -0.38 1.66 0.00", "Cu -0.41 -0.70 0.01", "Cu -2.39 0.42 0.00"], "nearest_slab_atoms_ang": ["H 0.28 0.48 -1.93", "H -2.25 1.82 -1.91", "H 2.71 -1.04 -1.91", "H 0.25 -2.47 -1.91", "H -2.26 -1.02 -1.91", "H 0.29 3.26 -1.91", "H 2.69 1.88 -1.91", "H -4.93 0.40 -1.91", "H 2.82 -4.08 -1.91", "N 0.24 0.41 -2.97", "N -2.34 1.90 -2.93", "N 2.82 -1.08 -2.93", "N 0.24 -2.58 -2.94", "N -2.34 -1.09 -2.94"]}, "heaped": {"shape": "planar", "raised_atoms": 3, "distances_between_neighbours_ang": [2.3, 2.3, 2.3, 2.3, 2.39, 2.39, 3.09], "each_atom's_nearest_in_the_slab_ang": ["H 2.98, H 3.34", "N 2.05, N 2.09, N 2.15, H 2.20, H 2.23, H 2.27", "N 2.05, N 2.09, N 2.15, H 2.20, H 2.23, H 2.27", "H 2.98, H 3.35", "H 2.78, N 3.15"], "heights_over_the_clean_slab's_highest_atom_but_H_ang": [3.4, 1.21, 1.21, 3.4, 3.02], "largest_move_of_a_slab_atom_but_H_ang": 0.12, "bader_charge_e": 0.62, "atoms'_Hirshfeld_moments_muB": [0.0, 0.0, 0.0, 0.0, 0.0], "moment_of_the_cell_muB": 0.0, "work_function_eV": 3.46, "binding_within_the_cluster_lifted_off_and_frozen_eV": 8.87, "binding_of_that_frozen_cluster_to_the_slab_eV": 3.66, "distance_to_its_periodic_image_ang": 6.8, "atoms_from_its_middle_ang": ["Cu 1.96 1.14 0.95", "Cu 1.31 0.81 -1.24", "Cu -1.36 -0.73 -1.24", "Cu -1.97 -1.13 0.95", "Cu 0.05 -0.09 0.57"], "nearest_slab_atoms_ang": ["N -0.48 -2.17 -2.39", "N 2.12 -0.67 -2.39", "N -3.09 -0.65 -2.40", "N 2.11 2.35 -2.40", "N -0.52 0.91 -2.36", "H 2.36 -1.11 -1.50", "H -0.22 -2.60 -1.50", "H 2.31 2.79 -1.51", "H -3.58 -0.60 -1.51", "H -0.84 1.46 -1.55", "Ti -2.22 -2.15 -3.50", "Ti 2.97 0.85 -3.50", "Ti 0.38 -0.66 -3.48", "Ti 0.39 2.37 -3.55", "Ti -2.25 0.84 -3.55", "H -3.05 -3.60 -1.43", "H 4.64 0.84 -1.43"]}, "reacted": {"shape": "three-dimensional", "distances_between_neighbours_ang": [2.29, 2.29, 2.41, 2.41, 2.49, 2.49, 2.54, 2.85, 2.86], "each_atom's_nearest_in_the_slab_ang": ["N 2.01, N 2.14, N 2.20, H 2.28", "H 1.62", "H 2.76, H 2.77", "H 1.63, N 2.07, N 2.07, N 2.10", "N 2.01, N 2.14, N 2.19, H 2.28"], "heights_over_the_clean_slab's_highest_atom_but_H_ang": [1.23, 3.0, 2.96, 1.17, 1.23], "slab_bonds_parted": {"H–N": 1}, "largest_move_of_a_slab_atom_but_H_ang": 0.11, "bader_charge_e": 1.58, "atoms'_Hirshfeld_moments_muB": [0.0, 0.0, 0.0, 0.0, 0.0], "moment_of_the_cell_muB": 0.0, "work_function_eV": 3.39, "distance_to_its_periodic_image_ang": 6.9, "atoms_from_its_middle_ang": ["Cu -0.53 1.27 -0.69", "Cu 0.66 0.00 1.09", "Cu -1.63 0.00 1.04", "Cu 2.03 0.00 -0.75", "Cu -0.53 -1.27 -0.69"], "nearest_slab_atoms_ang": ["H 2.27 0.00 0.87", "N 0.33 0.00 -1.99", "N 2.91 -1.51 -1.86", "N 2.91 1.51 -1.86", "N -2.30 -1.50 -1.86", "N -2.30 1.50 -1.86", "N 0.29 -2.97 -1.81", "N 0.29 2.97 -1.81", "H 3.17 1.94 -0.97", "H 3.17 -1.94 -0.97", "H -2.78 1.52 -0.96", "H -2.78 -1.52 -0.96", "H 0.53 -3.40 -0.92", "H 0.53 3.40 -0.92", "Ti -1.43 0.00 -2.98", "Ti 1.17 -1.50 -2.95", "Ti 1.17 1.50 -2.95", "Ti 3.76 0.00 -2.97", "Ti -1.42 -2.98 -2.96", "Ti -1.42 2.99 -2.96"]}}, "lone_adatom": {"binding_against_the_free_atom_eV": {"r²SCAN+rVV10": 2.08, "RPBE": 1.03, "PBEsol": 2.36}, "in_r²SCAN+rVV10": {"each_atom's_nearest_in_the_slab_ang": ["N 1.94, N 1.94, N 1.94"], "heights_over_the_clean_slab's_highest_atom_but_H_ang": [0.87], "largest_move_of_a_slab_atom_but_H_ang": 0.11, "bader_charge_e": 0.58, "atoms'_Hirshfeld_moments_muB": [0.0], "moment_of_the_cell_muB": 0.0, "work_function_eV": 2.42}}, "free_atom's_unpaired_electrons": {"r²SCAN+rVV10": 1.0, "RPBE": 1.0, "PBEsol": 1.0}, "bulk_metal_cohesive_energy_eV": {"r²SCAN+rVV10": 4.14, "RPBE": 3.04, "PBEsol": 4.08}, "clean_slab_in_r²SCAN+rVV10": {"work_function_eV": 2.51}, "other_runs": "Those of the lone adatom, the clean slab and the other references are in this pair's record of two atoms, and each smaller cluster's in its own.", "notes_on_the_results": {"doubts": ["The flat cluster rests on top of the surface's caps, 1.7 Å higher than the foot of the heaped one, which reaches between them, so heaped less flat isn't a preference of shape. Starts at the lone adatom's depth left no lower intact flat one, though a flat one between them may have been missed.", "The lone adatom is only metastable. A separate search found one that stretches or opens a bond of the surface, and is more strongly bound by 0.40 eV in r²SCAN+rVV10 (16% of its binding) and 0.56 eV in RPBE (35% of its binding).", "No energy in RPBE is given that would use r²SCAN+rVV10's flat cluster of 3. ", "With 4 and 5 Cu a reacted structure lies lower in r²SCAN+rVV10, so the intact ones that the energies use are only metastable."]}, "run_times": ["relaxations with a learned potential, and not DFT, 5 runs (125 atoms): 1 to 33 s each on one shared H100.", "search for a cluster's structures on the learned potential PET-MAD-S v1.6.0 (125 atoms): 801 s on 8 vCPUs (AMD EPYC).", "search for a cluster's structures on the learned potential PET-OMat-S v1.0.0 (125 atoms): 1,094 s on 8 vCPUs (AMD EPYC).", "r²SCAN+rVV10 points of a first look at a cluster, in the DFT code, 10 runs (125 atoms): 79 to 233 s each on 8 vCPUs (AMD EPYC, Intel Xeon).", "r²SCAN+rVV10 points of a first look at a cluster (first steps chosen on PET-OMat-S v1.0.0, corrected to them), in the DFT code, 9 runs (125 atoms): 79 to 297 s each on 8 vCPUs (AMD EPYC, Intel Xeon).", "r²SCAN+rVV10 points of a first look at a cluster (first steps chosen on PET-MAD-S v1.6.0, corrected to them), in the DFT code, 9 runs (125 atoms): 90 to 232 s each on 8 vCPUs (AMD EPYC, Intel Xeon).", "r²SCAN+rVV10 points that relax a cluster (first steps chosen on PET-OMat-S v1.0.0, corrected to them), in the DFT code, 2 runs (125 atoms): 80 to 222 s each on 8 vCPUs (Intel Xeon).", "r²SCAN+rVV10 points that relax a cluster (first steps chosen on PET-MAD-S v1.6.0, corrected to them), in the DFT code, 2 runs (125 atoms): 199 to 349 s each on 8 vCPUs (Intel Xeon).", "r²SCAN+rVV10 points that relax a cluster, with the search for lower states (first steps chosen on PET-MAD-S v1.6.0, corrected to them), in the DFT code (125 atoms): 466 s on 32 vCPUs (AMD EPYC).", "r²SCAN+rVV10 points that relax a cluster, with the search for lower states (first steps chosen on PET-OMat-S v1.0.0, corrected to them), in the DFT code, 2 runs (125 atoms): 399 to 461 s each on 32 vCPUs (AMD EPYC).", "r²SCAN+rVV10 points that relax a cluster, with the search for lower states, in the DFT code (125 atoms): 674 s on 32 vCPUs (AMD EPYC).", "search for a cluster's structures at the lone adatom's depth, on the learned potential PET-MAD-S v1.6.0, 2 runs (125 atoms): 209 to 357 s each on 16 vCPUs (AMD EPYC, Intel Xeon).", "search for a cluster's structures at the lone adatom's depth, on the learned potential PET-OMat-S v1.0.0, 2 runs (125 atoms): 166 to 227 s each on 16 vCPUs (AMD EPYC, Intel Xeon).", "r²SCAN+rVV10 points of a first look at a cluster (first steps chosen on PET-MAD-S v1.6.0, corrected to them), in the DFT code, 5 runs (125 atoms): 19 to 34 s each on one H100.", "r²SCAN+rVV10 points of a first look at a cluster (first steps chosen on PET-OMat-S v1.0.0, corrected to them), in the DFT code, 5 runs (125 atoms): 21 to 25 s each on one H100.", "r²SCAN+rVV10 points that relax a cluster (first steps chosen on PET-OMat-S v1.0.0, corrected to them), in the DFT code, 2 runs (125 atoms): 16 to 37 s each on one H100.", "r²SCAN+rVV10 points that relax a cluster, with the search for lower states (first steps chosen on PET-OMat-S v1.0.0, corrected to them), in the DFT code (125 atoms): 59 s on one H100.", "RPBE points that relax a cluster, with the search for lower states (first steps chosen on PET-MAD-S v1.6.0, corrected to them), in the DFT code (125 atoms): 260 s on 32 vCPUs (AMD EPYC).", "PBEsol points that relax a cluster, with the search for lower states (first steps chosen on PET-MAD-S v1.6.0, corrected to them), in the DFT code (125 atoms): 200 s on 32 vCPUs (AMD EPYC).", "r²SCAN+rVV10 single points of a cluster lifted off its slab, with the search for lower states, in the DFT code, 2 runs (5 atoms): 73 to 75 s each on 8 vCPUs (AMD EPYC).", "RPBE points that relax a cluster, with the search for lower states (first steps chosen on PET-OMat-S v1.0.0, corrected to them), in the DFT code (125 atoms): 389 s on 32 vCPUs (AMD EPYC).", "PBEsol points that relax a cluster, with the search for lower states (first steps chosen on PET-OMat-S v1.0.0, corrected to them), in the DFT code (125 atoms): 468 s on 32 vCPUs (AMD EPYC)."]}